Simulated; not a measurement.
{"reaction": "Al(CH3CH(CH3)O)(CH3)2 + CH3CH2OH → Al(CH3CH2O)(CH3)2 + CH3CH(CH3)OH", "what": "Protolysis in the gas: the CH3CH2O of CH3CH2OH takes the place of CH3CH(CH3)O on Al, and that leaves with its H.", "abbreviations": {"CH3CH(CH3)O": "isopropoxide"}, "about": "One reaction of two uncharged molecules in the gas. The first is a precursor for atomic layer or chemical vapour deposition, a fragment of one or the product of its earlier exchanges, and the other a co-reactant, etchant, by-product or radical that it may meet. Such reactions run where doses overlap, and are only analogues of those on a surface. The reaction was listed by rule, so the same pair may react faster in another way, and its molecules may never have been made. Each is taken as a monomer, though some, such as BH3 and many of Al's, dimerise. Formulas show which atoms are joined, and no multiple bonds.", "method": {"program": "PySCF 2.15.1, in Gaussian basis sets with density fitting. Elements beyond Kr have scalar-relativistic core potentials, and lighter ones no relativity.", "search": "The learned potential OrbMol-v2 searched each molecule's shapes, conformers and spins. It sought the path from random guesses with the bonds half made, and by drawing the free molecules together, and followed each saddle down on both sides. Isomers of one complex are taken to interconvert freely.", "structures": "The lowest few forms of each molecule and the lowest path's saddles were relaxed in ωB97X-D3(BJ), in def2-TZVP with def2-SVP on C and H. So were that path's intermediates, and the reactants' complex and the deepest one where the potential binds them by over 34 kJ/mol, in one whole spin. That functional also gave the harmonic vibrations (by finite differences), the dipoles, the Mayer bond orders and the Hirshfeld charges, whose free atoms are spherical, spin-restricted Hartree–Fock ones.", "energies": "Single points on those structures in def2-TZVPD, with no counterpoise correction. ωB97M-V is the main method, and each molecule has the spin that is lowest in it. Open shells are unrestricted, and so is a singlet saddle, pair's complex or molecule with a partly filled d shell, where ωB97X-D3(BJ) finds that lower. Those states were tested for stability only in that functional, from which the others start. The d⁰ molecules of Cr, Ru and Os were tested too, unless a doubt says otherwise, but are taken as open shells only where all four functionals prefer that by 8 kJ/mol or more, since exact exchange favours it. Other singlet molecules are restricted and untested. r²SCAN has no exact exchange, and usually puts barriers too low. Spin–orbit coupling is left out, but for the levels of free O, OH and halogen atoms, which are from separate first-order PBE0 runs in our DFT code.", "CCSD(T)": "On restricted Hartree–Fock orbitals with a frozen core, in def2-TZVPP, plus MP2's change on going to def2-QZVPP. It isn't extrapolated to a complete basis. Transition metals' outer s and p shells, and the d shells of Ga to Br and In to I, are correlated in these valence bases with no counterpoise correction, which overbinds their saddles and complexes (by up to 26 kJ/mol, or 39%, in a few tests in MP2).", "thermal_terms": "Ideal gases at 1 bar, of rigid rotors with unscaled harmonic vibrations, each in one conformer. The entropy of modes under about 100 cm⁻¹ is damped by Grimme's formula. All the methods share these terms.", "rates": "Transition-state theory from the free reactants over each saddle, with Eckart's tunnelling. That is in series with their meeting, as hard spheres 5 Å across, and with the products' parting, by detailed balance with such a meeting (or for a single product, with its falling apart at kT/h). They're forward rates, in the limit of high pressure, with any complex in a steady state. An error of 10 kJ/mol changes one eightfold at 300 °C. The shared entropies' error can be tenfold too, and isn't in the spread."}, "known_errors": ["Against measurements on small molecules, ωB97M-V missed three of our five marks. Its reaction enthalpies are off by 7 kJ/mol on average (8%) in 27 cases with no transition metal, which passed, and by 20 (24%) in 14 with one, which missed. Its 16 rates of abstraction are off threefold on average, which passed. Its 12 other rates are off twentyfold, and their changes between like cases by 106%, which missed. The worst are its only two of transition metals: Ti(NMe2)4 with NH3 is ten million times too slow, for no known reason, and Fe(CO)4 with H2, which changes spin, 20,000 times too fast. Its 20 activation energies are off by 7 kJ/mol (42%), which missed. In that order CCSD(T), which lacks that Ti case, is off by 6%, 16%, elevenfold, eightfold and 21%. Four more cases have no calculated rate. Nearly all the rates are of silanes and germanes, and none is of Mo, W, Ru, Rh or Ir, nor of an exchange between centres, a silylation, an addition to an oxo or a transfer of O.", "In 47 random cases with a rate, most of them small, a separate search from other random starts gave one over ten times higher in 1 (2%), by 300,000 times, and over ten times lower in 2.", "DFT refines only the potential's lowest saddle for a stage, unless that fails. "], "molecules": {"Al(CH3CH(CH3)O)(CH3)2": {"spin": "singlet", "reacting_bonds": ["Al–O 1.70 Å, order 1.14"], "charges_e": ["Al +0.61"], "dipole_D": 0.99, "symmetry_number": 1}, "CH3CH2OH": {"spin": "singlet", "reacting_bonds": ["H–O 0.96 Å, order 0.98"], "dipole_D": 1.66, "symmetry_number": 1}, "Al(CH3CH2O)(CH3)2": {"spin": "singlet", "reacting_bonds": ["Al–O 1.70 Å, order 1.14"], "charges_e": ["Al +0.61"], "dipole_D": 1.03, "symmetry_number": 1}, "CH3CH(CH3)OH": {"spin": "singlet", "reacting_bonds": ["H–O 0.96 Å, order 0.98"], "dipole_D": 1.7, "symmetry_number": 1}}, "reaction_enthalpy_at_298_K_kJ_mol": {"ωB97M-V": 0.5, "PW6B95-D3(BJ)": 0.4, "PBE0-D3(BJ)": 0.3, "r²SCAN-D4": 0.2, "CCSD(T)": 0.6, "range": "0.4 kJ/mol, of values near zero", "signs": "too near zero to tell"}, "of_which_zero_point_kJ_mol": 0.6, "reaction_entropy_at_298_K_J_mol_K": 3.4, "ωB97M-V_reaction_free_energy_at_1_bar_kJ_mol": {"100 °C": -0.9, "200 °C": -1.4, "300 °C": -2.0, "400 °C": -2.6}, "paths": [{"whole_spin": "singlet", "tries": 104, "path": "The lowest found. A lower one may exist.", "stages": [{"saddle_between": "the reactants' complex and the products' complex, by descents on the potential, whose saddle is like this one", "imaginary_mode_cm-1": "1023i", "enthalpy_over_the_free_reactants_at_298_K_kJ_mol": {"ωB97M-V": -66.2, "PW6B95-D3(BJ)": -63.4, "PBE0-D3(BJ)": -72.0, "r²SCAN-D4": -77.6, "range": "14.2 kJ/mol, 20% of their mean size", "signs": "agree"}, "of_which_zero_point_kJ_mol": -2.8, "entropy_at_298_K_J_mol_K": -196.4, "parting": ["Al–O 1.87 Å, order 0.67", "H–O 1.22 Å, order 0.46"], "forming": ["Al–O 1.88 Å, order 0.66", "H–O 1.23 Å, order 0.45"], "charge_on_the_first_reactants_atoms_e": -0.04, "structure_Å": "Al 0.00 0.00 0.00; C -1.14 -0.90 1.31; H -2.15 -1.11 0.92; H -1.28 -0.27 2.20; H -0.71 -1.85 1.65; C 1.88 0.41 0.36; H 2.35 0.99 -0.44; H 2.01 0.97 1.31; H 2.46 -0.52 0.47; C -0.37 -3.01 -1.77; H 0.61 -3.07 -2.26; H -0.21 -3.05 -0.68; H -0.96 -3.89 -2.06; C -1.08 -1.72 -2.16; H -2.05 -1.67 -1.63; C -1.33 -1.62 -3.66; H -0.37 -1.66 -4.21; H -1.97 -2.45 -4.00; H -1.83 -0.68 -3.91; O -0.28 -0.61 -1.75; C -0.29 3.51 0.15; H 0.08 4.53 -0.06; H -1.29 3.59 0.61; H 0.39 3.04 0.87; C -0.36 2.71 -1.14; H 0.64 2.63 -1.60; H -1.02 3.20 -1.87; O -0.88 1.41 -0.88; H -0.75 0.52 -1.70"}], "lowest_complexes_found": [{"what": "the products' complex", "enthalpy_over_the_free_reactants_at_298_K_kJ_mol": {"ωB97M-V": -89.4, "PW6B95-D3(BJ)": -87.0, "PBE0-D3(BJ)": -87.0, "r²SCAN-D4": -91.2, "range": "4.2 kJ/mol, 5% of their mean size", "signs": "agree"}, "entropy_at_298_K_J_mol_K": -188.3, "parting": ["Al–O 1.99 Å, order 0.45", "H–O 2.29 Å, order 0.03"], "forming": ["Al–O 1.75 Å, order 1.00", "H–O 0.97 Å, order 0.91"], "charge_on_the_first_reactants_atoms_e": 0.1}, {"what": "the reactants' complex", "enthalpy_over_the_free_reactants_at_298_K_kJ_mol": {"ωB97M-V": -87.3, "PW6B95-D3(BJ)": -84.5, "PBE0-D3(BJ)": -84.8, "r²SCAN-D4": -88.8, "range": "4.3 kJ/mol, 5% of their mean size", "signs": "agree"}, "entropy_at_298_K_J_mol_K": -184.1, "parting": ["Al–O 1.75 Å, order 0.94", "H–O 0.97 Å, order 0.90"], "forming": ["Al–O 1.98 Å, order 0.47", "H–O 2.10 Å, order 0.04"], "charge_on_the_first_reactants_atoms_e": -0.28}]}], "rates": {"°C": [100, 200, 300, 400], "log10_rate_constant_cm3_per_molecule_and_s": {"ωB97M-V": [-9.7, -9.8, -10.4, -11.1], "PW6B95-D3(BJ)": [-9.7, -9.9, -10.6, -11.3], "PBE0-D3(BJ)": [-9.7, -9.6, -10.0, -10.7], "r²SCAN-D4": [-9.7, -9.6, -9.7, -10.3], "range": [0.0, 0.3, 0.9, 1.0]}, "ωB97M-V_log10_chance_per_collision": [-0.3, -0.4, -1.1, -1.8], "ωB97M-V_limited_at_300_°C_by": "a saddle", "ωB97M-V_tunnelling_factor_at_the_highest_saddle": [1.0, 1.0, 1.0, 1.0]}, "doubts": ["Some of these results are doubtful; see the notes after them."], "notes_on_the_results": {"doubts": ["Its highest saddle lies below the free reactants in electronic energy, where transition-state theory overstates the rate. No barrier was sought on the way into the complex before it."]}, "run_times": ["search over shapes, conformers and spins, with the learned potential OrbMol-v2, 4 runs (9 to 20 atoms): 19 to 70 s each on 4 vCPUs (AMD EPYC, Intel Xeon).", "ωB97X-D3(BJ) relaxations and vibrations, and single points in four functionals, in PySCF, 2 runs (17 to 20 atoms): 395 to 726 s each on 8 vCPUs (AMD EPYC).", "ωB97X-D3(BJ) relaxations and vibrations, and single points in four functionals, in PySCF, 2 runs (9 to 12 atoms): 112 to 201 s each on 4 vCPUs (AMD EPYC, Intel Xeon).", "search for a reaction's path, with the learned potential OrbMol-v2 (29 atoms): 1,637 s on 16 vCPUs (AMD EPYC).", "ωB97X-D3(BJ) saddle search and vibrations, and single points in four functionals, in PySCF (29 atoms): 3,427 s on 8 vCPUs (AMD EPYC).", "ωB97X-D3(BJ) relaxation of a complex, its vibrations, and single points in four functionals, in PySCF, 2 runs (29 atoms): 2,376 to 3,766 s each on 8 vCPUs (AMD EPYC).", "CCSD(T) in a triple-zeta basis, and MP2 in that and a quadruple-zeta one, in PySCF, 2 runs (17 to 20 atoms): 920 to 2,099 s each on 16 vCPUs (AMD EPYC, Intel Xeon).", "CCSD(T) in a triple-zeta basis, and MP2 in that and a quadruple-zeta one, in PySCF (9 atoms): 73 s on 4 vCPUs (Intel Xeon).", "CCSD(T) in a triple-zeta basis, and MP2 in that and a quadruple-zeta one, in PySCF (12 atoms): 253 s on 8 vCPUs (Intel Xeon)."]}